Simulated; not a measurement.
{"reaction": "Ru(C6H6) + GeH4 → RuH(C6H6)(GeH3)", "what": "Oxidative addition in the gas: the metal inserts into the Ge–H bond of GeH4.", "abbreviations": {"C6H6": "benzene, C6H6"}, "about": "One reaction of two uncharged molecules in the gas. The first is a precursor for atomic layer or chemical vapour deposition, a fragment of one or the product of its earlier exchanges, and the other a co-reactant, etchant, by-product or radical that it may meet. Such reactions run where doses overlap, and are only analogues of those on a surface. The reaction was listed by rule, so the same pair may react faster in another way, and its molecules may never have been made. Each is taken as a monomer, though some, such as BH3 and many of Al's, dimerise. Formulas show which atoms are joined, and no multiple bonds.", "method": {"program": "PySCF 2.15.1, in Gaussian basis sets with density fitting. Elements beyond Kr have scalar-relativistic core potentials, and lighter ones no relativity.", "search": "The learned potential OrbMol-v2 searched each molecule's shapes, conformers and spins. It sought the path from random guesses with the bonds half made, and by drawing the free molecules together, and followed each saddle down on both sides. Isomers of one complex are taken to interconvert freely.", "structures": "The lowest few forms of each molecule and the lowest path's saddles were relaxed in ωB97X-D3(BJ), in def2-TZVP with def2-SVP on C and H. So were that path's intermediates, and the reactants' complex and the deepest one where the potential binds them by over 34 kJ/mol, in one whole spin. That functional also gave the harmonic vibrations (by finite differences), the dipoles, the Mayer bond orders and the Hirshfeld charges, whose free atoms are spherical, spin-restricted Hartree–Fock ones. A structure that is marked as repeated is ωB97X-V's instead, as are its vibrations.", "energies": "Single points on those structures in def2-TZVPD, with no counterpoise correction. ωB97M-V is the main method, and each molecule has the spin that is lowest in it. Open shells are unrestricted, and so is a singlet saddle, pair's complex or molecule with a partly filled d shell, where ωB97X-D3(BJ) finds that lower. Those states were tested for stability only in that functional, from which the others start. The d⁰ molecules of Cr, Ru and Os were tested too, unless a doubt says otherwise, but are taken as open shells only where all four functionals prefer that by 8 kJ/mol or more, since exact exchange favours it. Other singlet molecules are restricted and untested. r²SCAN has no exact exchange, and usually puts barriers too low. Spin–orbit coupling is left out, but for the levels of free O, OH and halogen atoms, which are from separate first-order PBE0 runs in our DFT code.", "CCSD(T)": "On restricted Hartree–Fock orbitals with a frozen core, in def2-TZVPP, plus MP2's change on going to def2-QZVPP. It isn't extrapolated to a complete basis. Transition metals' outer s and p shells, and the d shells of Ga to Br and In to I, are correlated in these valence bases with no counterpoise correction, which overbinds their saddles and complexes (by up to 26 kJ/mol, or 39%, in a few tests in MP2).", "thermal_terms": "Ideal gases at 1 bar, of rigid rotors with unscaled harmonic vibrations, each in one conformer. The entropy of modes under about 100 cm⁻¹ is damped by Grimme's formula. All the methods share these terms.", "rates": "Transition-state theory from the free reactants over each saddle, with Eckart's tunnelling. That is in series with their meeting, as hard spheres 5 Å across, and with the products' parting, by detailed balance with such a meeting (or for a single product, with its falling apart at kT/h). They're forward rates, in the limit of high pressure, with any complex in a steady state. An error of 10 kJ/mol changes one eightfold at 300 °C. The shared entropies' error can be tenfold too, and isn't in the spread."}, "known_errors": ["Against measurements on small molecules, ωB97M-V missed three of our five marks. Its reaction enthalpies are off by 7 kJ/mol on average (8%) in 27 cases with no transition metal, which passed, and by 20 (24%) in 14 with one, which missed. Its 16 rates of abstraction are off threefold on average, which passed. Its 12 other rates are off twentyfold, and their changes between like cases by 106%, which missed. The worst are its only two of transition metals: Ti(NMe2)4 with NH3 is ten million times too slow, for no known reason, and Fe(CO)4 with H2, which changes spin, 20,000 times too fast. Its 20 activation energies are off by 7 kJ/mol (42%), which missed. In that order CCSD(T), which lacks that Ti case, is off by 6%, 16%, elevenfold, eightfold and 21%. Four more cases have no calculated rate. Nearly all the rates are of silanes and germanes, and none is of Mo, W, Ru, Rh or Ir, nor of an exchange between centres, a silylation, an addition to an oxo or a transfer of O.", "In 47 random cases with a rate, most of them small, a separate search from other random starts gave one over ten times higher in 1 (2%), by 300,000 times, and over ten times lower in 2.", "DFT refines only the potential's lowest saddle for a stage, unless that fails. "], "molecules": {"Ru(C6H6)": {"repeated": "So it was repeated in ωB97X-V, which gave any structure and vibrations here. ", "spin": "triplet", "other_spins_over_it_kJ_mol": {"singlet, as one determinant that mixes spins (⟨S²⟩ is 1.01 in ωB97M-V), so the pure spin's gap can be twice this": {"ωB97M-V": 33.9, "PW6B95-D3(BJ)": 31.0, "PBE0-D3(BJ)": 33.7, "r²SCAN-D4": 37.4}}, "charges_e": ["Ru +0.20"], "dipole_D": 0.64, "symmetry_number": 6}, "GeH4": {"spin": "singlet", "reacting_bonds": ["Ge–H 1.53 Å, order 0.96"], "charges_e": ["Ge +0.24"], "dipole_D": 0.0, "symmetry_number": 12}, "RuH(C6H6)(GeH3)": {"spin": "singlet", "reacting_bonds": ["Ru–Ge 2.42 Å, order 0.93", "Ru–H 1.60 Å, order 0.85"], "charges_e": ["Ru +0.26"], "dipole_D": 4.92, "symmetry_number": 1}}, "the_parted_bond_in_the_product": "Ge–H 2.44 Å, order 0.08", "reaction_enthalpy_at_298_K_kJ_mol": {"ωB97M-V": -170.6, "PW6B95-D3(BJ)": -169.1, "PBE0-D3(BJ)": -176.3, "r²SCAN-D4": -195.4, "CCSD(T)": -194.0, "range": "26.3 kJ/mol, 15% of their mean size", "signs": "agree"}, "of_which_zero_point_kJ_mol": 8.7, "reaction_entropy_at_298_K_J_mol_K": -134.2, "ωB97M-V_reaction_free_energy_at_1_bar_kJ_mol": {"100 °C": -119.9, "200 °C": -105.7, "300 °C": -91.5, "400 °C": -77.5}, "paths": [{"whole_spin": "singlet", "tries": 312, "path": "The lowest found, which DFT didn't confirm whole, so it has no rate. A lower one may exist.", "stages": [{"repeated": "So it was repeated in ωB97X-V, which gave any structure and vibrations here.", "no_saddle_in_DFT": "The potential has one between the reactants' complex and the product. DFT converged no saddle from it.", "electronic_energy_of_the_potentials_saddle_over_the_free_reactants_kJ_mol": {"ωB97M-V": 32.8, "PW6B95-D3(BJ)": 27.0, "PBE0-D3(BJ)": 29.8, "r²SCAN-D4": 32.6, "range": "5.8 kJ/mol, 19% of their mean size", "signs": "agree"}}]}, {"whole_spin": "triplet", "tries": 80, "path": "The lowest found. A lower one may exist.", "stages": [{"repeated": "So it was repeated in ωB97X-V, which gave any structure and vibrations here.", "no_saddle_in_DFT": "On the potential the free reactants can fall together into the product with no barrier. ωB97X-V single points at 23 places on that approach, from -6 to -101 kJ/mol over those molecules in their lowest spins (with the zero of the first run), rise by 10 kJ/mol, so there may be a barrier of up to about that, but a search from their top found no saddle of this reaction."}]}], "rates": {"whole_spin": "triplet", "no_saddle": "The methods enter only by the reaction's free energy, so their agreement says nothing of the rate's error.", "°C": [100, 200, 300, 400], "log10_rate_constant_cm3_per_molecule_and_s": {"hard spheres": [-9.5, -9.5, -9.4, -9.4]}, "ωB97M-V_log10_chance_per_collision": [0.0, 0.0, 0.0, 0.0], "ωB97M-V_limited_at_300_°C_by": "the reactants' meeting, so this is only a ceiling, and the need to line up can make the real rate far lower"}, "doubts": ["A single product has to lose its energy in collisions, so at a reactor's low pressure the rate can be far lower, or the product may fall apart in another way.", "Some of these results are doubtful; see the notes after them."], "notes_on_the_results": {"doubts": ["A stage of the triplet path has no saddle in DFT, and its rate takes that stage to be no bottleneck.", "The rate is the triplet path's, which the products in their lowest spins can reach only by a change of spin. That crossing wasn't calculated, and can make it far slower, unless they can first form in that spin at little cost."]}, "run_times": ["search over shapes, conformers and spins, with the learned potential OrbMol-v2, 3 runs (5 to 18 atoms): 10 to 73 s each on 4 vCPUs (AMD EPYC, Intel Xeon).", "ωB97X-D3(BJ) relaxations and vibrations, and single points in four functionals, in PySCF, 2 runs (13 to 18 atoms): 1,203 to 2,642 s each on 8 vCPUs (AMD EPYC).", "ωB97X-D3(BJ) relaxations and vibrations, and single points in four functionals, in PySCF (5 atoms): 24 s on 4 vCPUs (AMD EPYC).", "search for a reaction's path, with the learned potential OrbMol-v2, 3 runs (18 atoms): 467 to 1,412 s each on 16 vCPUs (AMD EPYC).", "ωB97X-D3(BJ) saddle search and vibrations, and single points in four functionals, in PySCF (18 atoms): 10,044 s on 8 vCPUs (AMD EPYC).", "ωB97X-V saddle search and vibrations, and single points in four functionals, in PySCF (18 atoms): 8,345 s on 32 vCPUs (AMD EPYC).", "ωB97X-D3(BJ) single points along a path, and a saddle search from its top, in PySCF (18 atoms): 8,336 s on 8 vCPUs (AMD EPYC).", "ωB97X-V single points along a path, and a saddle search from its top, in PySCF (18 atoms): 4,193 s on 32 vCPUs (Intel Xeon).", "ωB97X-V relaxations and vibrations, and single points in four functionals, in PySCF (13 atoms): 893 s on 16 vCPUs (AMD EPYC).", "CCSD(T) in a triple-zeta basis, and MP2 in that and a quadruple-zeta one, in PySCF, 2 runs (13 to 18 atoms): 8,299 to 9,720 s each on 32 vCPUs (AMD EPYC, Intel Xeon).", "CCSD(T) in a triple-zeta basis, and MP2 in that and a quadruple-zeta one, in PySCF (5 atoms): 44 s on 4 vCPUs (AMD EPYC).", "ωB97X-D3(BJ) relaxations and vibrations, and single points in four functionals, in PySCF (18 atoms): 1,060 s on 16 vCPUs (Intel Xeon)."]}